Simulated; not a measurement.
{"formula": "FrTaBr6", "space_group": "C2/c", "property": "orbital make-up of the electronic states", "method": {"name": "r²SCAN+rVV10, with Löwdin's projections of the states", "program": "our DFT code", "known_error": "In our tests on 61 crystals, our DFT code and VASP agreed within 0.05 eV on a centre and 1 point on a share nine times in ten, but another choice of orbitals often changes a share by 10 to 60% of itself, and typically moves a centre by 0.1 eV, or by 0.3 for an early metal's d and 0.7 for a metal's p."}, "notes": ["Our DFT code projects the states on free atoms' orbitals, made orthogonal by Löwdin's method, and our own script averages over energy, so counts and shares are approximate.", "A shell's centre is the mean energy of the middle 80% of its filled states, over all its element's atoms, and its marks are the means around their 10% and 90% points. Its count includes its share of the bonds, so a formally empty shell has one too.", "Energies are from the valence-band top, and states are counted down to −17 eV. A shell may have gaps between its marks, so its centre is a mean and needn't be a level. Weight in a distant band can pull a mark far out, and the centre too.", "The shares of the highest filled and the lowest empty state are means over any states that are degenerate with them. Those within 0.3 eV can differ, since a flatter band nearby can outweigh that state.", "The rest of the states lies in shells that aren't named, such as most elements' outer s, or in no orbital, as between the atoms. Most metals' empty p shells aren't projected on, so their neighbours' counts and shares take in part of that weight.", "These states are calculated without spin–orbit coupling, which would split Br 4p and Ta 5d.", "The remaining notes are on the crystal's structure and ground state.", "Nearly all the compounds of Fr from which the hull is built are copies of like elements' compounds, so a missing competing phase is likelier than usual.", "The gap of a halide in r²SCAN+rVV10 is typically 25 to 35% too narrow, by our tests.", "With spin–orbit coupling a gap in r²SCAN+rVV10 is usually too narrow, so it needn't be nearer the real one than the gap without."], "structure": {"cell": {"a": 12.762, "b": 6.607, "c": 12.892, "beta": 101.48}, "sites": [["Fr", "4e", 0, 0.1019, 0.25], ["Ta", "4c", 0.25, 0.25, 0], ["Br", "8f", 0.0776, 0.3951, 0.8966], ["Br", "8f", 0.1512, 0.0621, 0.538], ["Br", "8f", 0.2141, 0.4159, 0.1656]], "relaxed_in": "r²SCAN+rVV10", "starting_structure": "a guess, made by putting other elements into another crystal's structure, with its cell estimated from like compounds, by learned potentials and a fit to DFT's volumes"}, "values": {"filled_shells": {"Ta 5d": {"electrons_per_atom": 3.4, "centre_eV": null, "lower_mark_eV": null, "upper_mark_eV": -2.1}, "Br 4p": {"electrons_per_atom": 5.3, "centre_eV": -1.53, "lower_mark_eV": -3.3, "upper_mark_eV": -0.2}}, "shares_within_0.3_eV_of_the_valence_band_top_percent": {"Br 4p": 99, "Ta 5d": 1, "the rest": 1}, "shares_within_0.3_eV_of_the_conduction_band_bottom_percent": {"Ta 5d": 70, "Br 4p": 25, "the rest": 4}, "shares_of_the_highest_filled_state_percent": {"Br 4p": 99, "the rest": 1}, "shares_of_the_lowest_empty_state_percent": {"Ta 5d": 72, "Br 4p": 19, "the rest": 9}}, "ground_state": {"method": "r²SCAN+rVV10", "program": "our DFT code", "energy_above_hull_meV_per_atom": 0, "magnetic_order": "none"}, "notes_on_the_results": {"notes": ["Part of Ta 5d lies far down, among the s bands, which pull its lower mark down to −9.7 eV, and can pull its centre too, which comes out at −3.11 eV, so neither is given as a value."]}, "run_times": {"this_property": ["Our DFT code, r²SCAN+rVV10 single point with density of states (16 atoms, 75 k-points, 500-point k-mesh for the density of states): 79 s on 16 vCPUs (Intel Xeon)."]}}